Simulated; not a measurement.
{"series": "Pairs of Ti on a site of Hf with a defect on a site of O in polar orthorhombic HfO2, at the charge -1", "what_changes": "the partner", "about": "These values are gathered from the members' own records, and the series may have further members that aren't given here. A pair of members is compared in the methods that have both. The methods disagree on it if two put it in opposite orders, each by more than any stated margin, and it's otherwise too close to tell if one is within that margin. Signs are counted likewise. A percentage is null where the mean size is within the margin. Agreement between methods doesn't show that they're right.", "quantities": [{"quantity": "the relaxation volume with the Fermi level tied to the valence band's edge, in Å³", "methods_and_checks": ["Plane-wave PAW DFT, from supercells' stresses, with each method on its own lattice. Against measurements, and as a share of their mean size, HSE06 missed the volumes of 12 dopants in Si, Ge, GaAs and diamond by 20% on average, the pressure shifts of 16 levels in Si, Ge, GaAs and InP by 19%, and the traceless dipoles of 6 defects in Si and diamond by 26%, with every clear sign right. Most of those levels' shifts are largely the band's own. No other host was checked, and so no oxide or nitride."], "members": [{"member": "F on a site of O", "HSE06": 2.8, "DD-r²SCAN": 3.0, "r²SCAN": 2.3}, {"member": "N on a site of O", "HSE06": -1.2, "DD-r²SCAN": -1.3, "r²SCAN": -1.2}, {"member": "a vacancy of O", "HSE06": -2.4, "DD-r²SCAN": -2.4, "r²SCAN": -2.6}], "agreement": {"margin": 0.7, "all methods": {"on_each_member's_sign": {"agree": 3, "disagree": 0}, "on_each_pair's_order": {"agree": 3, "disagree": 0}}, "DD-r²SCAN against HSE06": {"on_each_member's_sign": {"agree": 3, "disagree": 0}, "on_each_pair's_order": {"agree": 3, "disagree": 0}, "mean_difference": 0.0333, "mean_absolute_difference_as_percent_of_the_mean_size": 4.7, "mean_absolute_difference_in_changes_between_members_as_percent_of_their_mean_size": 5.8}, "r²SCAN against HSE06": {"on_each_member's_sign": {"agree": 3, "disagree": 0}, "on_each_pair's_order": {"agree": 3, "disagree": 0}, "mean_difference": -0.233, "mean_absolute_difference_as_percent_of_the_mean_size": 10.9, "mean_absolute_difference_in_changes_between_members_as_percent_of_their_mean_size": 9.6}}}]}